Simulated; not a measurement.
{"property": "local vibrational modes of a defect", "host": "α-quartz SiO₂", "formula": "SiO2", "defect": "B on a site of Si paired with an interstitial Na", "symbol": "B_Si–Na_i", "charge": "0", "space_group_of_the_host": "P3_221", "series": ["Local modes of B on a site of Si paired with another defect, in α-quartz SiO₂", "Local modes of B_Si–Na_i in α-quartz SiO₂, by charge", "Local modes of B_Si–Na_i(0) across hosts"], "method": "Every value is calculated by DFT, and not measured, in the plane-wave PAW program VASP 6.6.1, and is in the meta-GGA r²SCAN unless it's under another method's name. The cell has 72 sites, on the lattice of r²SCAN in our DFT code, with one mean-value k-point, a cutoff of 500 eV and the PAW files B_GW, Na_pv, O_GW_new and Si. Each run began with a rough one in PBEsol. The form and spin that it starts from were the lowest at this charge in HSE06, in a search of many sites, shapes and spins in our DFT code, on an earlier build, in which this charge is stable for some Fermi levels. That leaves out states whose carrier spreads into the host's bands. Such a search misses a lower form in about 4% of cases. r²SCAN relaxed that start, and moved the light atom (B#1) by ±0.02 Å along three axes. The other force constants began as the perfect supercell's in r²SCAN, with guessed springs for new bonds. Those that a local mode needs were then calculated, by further moves along it, until at least 95% of it lay along calculated moves. That analysis is by our own code. To compare methods, the screened hybrid HSE06 and the GGAs PBEsol and RPBE were each set to relax the defect in that cell, and to move it there along the highest of those modes, up to three (only the highest of a degenerate set), allowing for a small change in their shape. All keep that one lattice. Each method's own would change its values. There is no dispersion term, spin–orbit coupling, temperature or zero-point expansion of the lattice.", "lab_check": "For modes of heavier atoms, r²SCAN passed a check against 45 measured lines in semiconductors, with none in an oxide. It found no mode for one. Its harmonic values of the rest were 2.0% off on average and 9% at worst, and its changes between defects in one host were 8% off, with the right sign in 269 of the 270 that were over 3%. HSE06 was about 2% off, and PBEsol and RPBE 3 to 4% too low. Over both H and heavier atoms, 45 isotope shifts were 4.6% off. Most of the measured lines were read in abstracts, reviews and tables, and no mode in a gap of the host's bands was among them.", "known_error": "In 95 defects in oxides, nitrides and other crystals with wide gaps, a cell of about twice this size changed local modes by 0.5% on average and 2.6% at most, but for one that relaxed otherwise. A 2×2×2 k-mesh changed those of about 120 defects by 0.2% on average and 3% at most. Harder PAW files at 950 eV changed 115 defects' modes by 0.5% on average and 7% at most. Moving every atom changed three defects' by at most 0.2%. A mode near a band's edge can count as local in one cell and not in another, and one can be missed if it's weakly localised, above all in a gap, or if it lies mostly on a displaced neighbour. Under 1,000 cm⁻¹ HSE06's values, which come from its forces, are now and then rough. ", "definitions": "A local mode here lies outside the perfect crystal's phonon bands (over 1% above their top, or in a gap and 2.5% clear of them), and has at least 30% of its kinetic energy on the light atoms and their neighbours. The defect's other atoms may have modes of their own, which are given apart, and only where they were calculated and lie over 2% above the bands. The point group is that of the atoms within about 3 Å of the defect, to 0.05 Å. Modes that it makes degenerate are given as one, at their mean, since the cell's shape and its k-points can split them, and can lower the point group too. Wavenumbers are harmonic unless they're called anharmonic, and are for each element's commonest isotope. Whether a mode shows in infrared absorption or Raman scattering isn't calculated. A light atom's force constants and own wavenumbers are with every other atom held, along its three principal axes, and aren't lines of a spectrum. Its quartiles are those of the wavenumbers among which its kinetic energy along that axis is shared once all atoms move. Inside the host's bands these are rough, since they rest mostly on the perfect crystal's force constants, and are no sharp lines. A small v is a vacancy.", "structure_in_r²SCAN": {"shape": "One Na lies between the sites, with 6 O at 2.14 to 2.49 Å and 1 B at 2.64 Å. One B lies on a 4-fold site of Si, with 4 O at 1.43 to 1.51 Å. Those two atoms are 2.64 Å apart.", "point_group": "C1", "atoms_Å": {"B#1": "0.000 0.000 0.000", "O#2": "0.873 0.433 -1.046", "O#3": "0.703 -0.615 1.107", "O#4": "-1.025 -0.952 -0.546", "O#5": "-0.785 1.179 0.534", "Na#6": "-2.499 -0.075 0.833", "Si#7": "-1.170 -2.132 -1.620", "Si#8": "-1.068 2.212 1.717", "O#9": "-2.249 1.534 2.669", "Si#10": "1.240 1.853 -1.659", "Si#11": "1.107 -2.001 1.763"}, "largest_force_left_eV/Å": 0.009}, "electrons_in_r²SCAN": {"net_spin_μB": 0, "least_gap_within_one_spin_at_the_k_point_eV": 6.27, "energies_of_other_net_spins_above_it_unrelaxed_eV": {"2 μB": 6.7}}, "top_of_the_host's_phonon_bands_in_r²SCAN": "1226 cm⁻¹, from the force constants of a perfect cell of 144 sites. Those lack the long-range field of the longest longitudinal optical waves, which may lie higher, or in a gap. Without that field a gap among the optical bands can also close, and a mode in it then isn't listed.", "local_modes": [{"r²SCAN_wavenumber_cm⁻¹": 988, "degeneracy": 1, "lies": "in the gap between the host's phonon bands, from 861 to 1062 cm⁻¹", "motion": "It's mostly a motion of other atoms, with under a tenth of its kinetic energy on B#1.", "shares_of_its_kinetic_energy": {"O#4": 0.25, "O#5": 0.21, "O#9": 0.15, "Si#8": 0.14, "Si#7": 0.12}, "moves_for_a_longest_of_1": {"B#1": "0.21 0.02 -0.26", "O#2": "-0.06 0.20 0.08", "O#3": "0.02 0.10 0.08", "O#4": "-0.28 -0.73 -0.62", "O#5": "0.25 -0.65 -0.60", "Si#7": "0.10 0.39 0.34", "Si#8": "-0.22 0.28 0.44", "O#9": "0.64 0.03 -0.45", "Si#10": "-0.01 -0.11 0.02"}, "changes_of_bonds_with_those_moves": {"B#1–O#2": -0.35, "B#1–O#3": 0.13, "B#1–O#4": 0.95, "B#1–O#5": -0.66}, "by_method_cm⁻¹": {"r²SCAN": 988, "HSE06": 1003, "PBEsol": 971, "RPBE": 952}, "methods'_range_as_%_of_their_mean": 5.3}, {"r²SCAN_wavenumber_cm⁻¹": 960, "degeneracy": 1, "lies": "in the gap between the host's phonon bands, from 861 to 1062 cm⁻¹", "shares_of_its_kinetic_energy": {"B#1": 0.46, "Si#10": 0.19, "O#2": 0.1, "Si#11": 0.06, "O#3": 0.04, "O#4": 0.02}, "moves_for_a_longest_of_1": {"B#1": "-0.49 -0.36 0.79", "O#2": "0.01 -0.39 0.00", "O#3": "0.11 -0.21 0.01", "O#4": "0.10 -0.01 -0.16", "O#5": "0.05 -0.02 -0.13", "Si#7": "-0.01 0.04 0.05", "O#9": "0.12 0.02 -0.08", "Si#10": "0.09 0.35 -0.16", "Si#11": "-0.06 0.19 -0.10"}, "changes_of_bonds_with_those_moves": {"B#1–O#2": 0.88, "B#1–O#3": -0.36, "B#1–O#4": -0.28, "B#1–O#5": -0.35}, "direction_of_B#1's_move": "38° from the c axis", "isotopes_in_r²SCAN": [{"change": "¹⁰B in place of ¹¹B at B#1", "wavenumber_cm⁻¹": 978, "shift_cm⁻¹": 18.1}], "by_method_cm⁻¹": {"r²SCAN": 960, "HSE06": 973, "PBEsol": 943, "RPBE": 936}, "methods'_range_as_%_of_their_mean": 3.9}, {"r²SCAN_wavenumber_cm⁻¹": 890, "degeneracy": 1, "lies": "in the gap between the host's phonon bands, from 861 to 1062 cm⁻¹, but so near them that the longest longitudinal optical waves, which the cell lacks, may reach it", "shares_of_its_kinetic_energy": {"B#1": 0.65, "Si#11": 0.1, "O#3": 0.04, "O#4": 0.03, "O#5": 0.02, "O#2": 0.02}, "moves_for_a_longest_of_1": {"B#1": "-0.89 0.18 -0.41", "O#2": "0.14 -0.03 0.00", "O#3": "0.13 0.12 0.09", "O#4": "0.17 0.00 0.03", "O#5": "0.13 -0.05 0.06", "Si#7": "-0.05 0.06 0.06", "O#9": "0.06 0.01 -0.02", "Si#11": "0.03 -0.22 0.10"}, "changes_of_bonds_with_those_moves": {"B#1–O#2": 0.27, "B#1–O#3": 0.9, "B#1–O#4": -0.77, "B#1–O#5": -0.55}, "direction_of_B#1's_move": "66° from the c axis", "isotopes_in_r²SCAN": [{"change": "¹⁰B in place of ¹¹B at B#1", "wavenumber_cm⁻¹": 919, "shift_cm⁻¹": 28.3}, {"change": "³⁰Si in place of ²⁸Si at Si#11", "wavenumber_cm⁻¹": 887, "shift_cm⁻¹": -3.1}], "by_method_cm⁻¹": {"r²SCAN": 890, "HSE06": 912, "PBEsol": 886, "RPBE": 870}, "methods'_range_as_%_of_their_mean": 4.7}], "light_atoms_in_r²SCAN": [{"atom": "B#1", "neighbours_Å": {"O#2": 1.429, "O#3": 1.448, "O#4": 1.502, "O#5": 1.514}, "principal_axes": [{"axis": "-0.37 -0.44 0.82", "force_constant_eV/Å²": 35.9, "own_wavenumber_cm⁻¹": 942, "quartiles_cm⁻¹": [960, 960, 1080]}, {"axis": "-0.93 0.18 -0.33", "force_constant_eV/Å²": 27.5, "own_wavenumber_cm⁻¹": 824, "quartiles_cm⁻¹": [740, 890, 890]}, {"axis": "0.00 0.88 0.48", "force_constant_eV/Å²": 22.3, "own_wavenumber_cm⁻¹": 743, "quartiles_cm⁻¹": [730, 790, 820]}]}], "bonds_by_method_Å": {"mean from B#1 to O#2 and O#3": {"r²SCAN": 1.439, "HSE06": 1.434, "PBEsol": 1.442, "RPBE": 1.449}}, "host_crystal": {"primitive_cell_Å": ["4.9192 0.0000 0.0000", "-2.4596 4.2602 0.0000", "0.0000 0.0000 5.4160"], "supercell_matrices": {"72 sites": [[-1, -2, -1], [1, 2, -1], [2, 0, -1]]}}, "run_times": ["r²SCAN relaxation, force constants and local modes, in VASP, in the small cell (73 atoms): 2,971 s on 16 vCPUs (AMD EPYC).", "HSE06 relaxation and displacements, in VASP, in the small cell (73 atoms): 2,055 s on 16 vCPUs (AMD EPYC).", "PBEsol relaxation and displacements, in VASP, in the small cell (73 atoms): 248 s on 16 vCPUs (Intel Xeon).", "RPBE relaxation and displacements, in VASP, in the small cell (73 atoms): 397 s on 16 vCPUs (AMD EPYC).", "r²SCAN single point at another spin, in VASP, in the small cell (73 atoms): 147 s on 16 vCPUs (AMD EPYC)."]}